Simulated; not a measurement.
{"material": "Fd-3m MgAl₂O₄(100) on P4/nmm CaHI(001)", "family": "junctions of semiconductors and insulators", "design": {"substrate": "CaHI", "film": "MgAl2O4", "fit": 1}, "method": "One abrupt interface between two stoichiometric slabs in vacuum, at 0 K, with the film strained to the substrate. Indices are on the axes of each space group's standard setting. Each crystal was relaxed beforehand in r²SCAN+rVV10 in VASP. The learned potential PET-MAD ranked its faces and endings, and with D3 chose the arrangement, and but for magnetic metals and some other magnets set the film's thinning and inner displacements and each slab's far face, which DFT holds as they are. r²SCAN+rVV10 in our DFT code (PAW, 480 eV, dipole correction) relaxed up to 6 Å on each side of the interface, and the same atoms of each slab alone, for up to three pairs of endings. The values are those of the pair with the highest work of separation less the cost of its two cuts, which is the potential's less what the bare slabs gain in DFT. That pair's bare film is then compared, by its shape, with a table, made once beforehand, of the substrates that this library's calculations relaxed for the same cut of its face. Here the most like of them lies clearly above the lowest in a cell that tiles this one, of those with no more paired anions. So the film is also started from that lowest slab, strained to fit, and relaxed and run in the same way as the search's. It ends 0.81 J/m² lower, so the work of separation, the film's bare levels and the dipole are that film's. The field that carries the film's band edges to the interface in the joined cell is still fitted with the search's own film. Band edges are those of the unstrained bulk crystals in HSE06, plus any spin–orbit shift, lined up by the atoms' potentials in each slab's middle, and followed to the interface along any field there. The spin–orbit shifts of CaHI are from r²SCAN in VASP.", "check_against_measurements": {"summary": "The valence offsets were compared with published measurements on 103 pairs, whatever face was measured, and the conduction offsets on 40, many of them derived from measured gaps. They were 0.91 and 0.93 eV off (root mean square). Half of the valence offsets were within 0.38 eV, but 19 missed by over 1 eV, and the worst by 3.9 eV. Sorted afterwards, those with a face that is said to be made neutral by a partly filled plane, or with a warning of a field, did no better than predicting no change, and those with a gap of over 6 eV were about 1.2 eV off. The work and the dipole are unchecked. About a fifth of the library was added after this comparison: most of its magnets, ordered alloys and semimetals, every crystal of over 24 atoms, and those with Pr, Nd or a noble gas.", "properties": {"valence offset": {"bar": "missed, with a mean error in a change of 0.92 eV, against a bar of 0.35 and 1.76 for predicting no change", "least_change_taken_as_resolved": "0.95 eV"}, "conduction offset": {"bar": "missed, with a mean error in a change of 0.70 eV, against a bar of 0.35 and 1.42 for predicting no change", "least_change_taken_as_resolved": "0.95 eV"}}}, "known_limit": "Our DFT code often warns that a k-mesh, which is shifted off Γ, lacks the crystal's symmetry. For 107 bulk crystals with that warning, the HSE06 gaps were within 0.1 eV of VASP's. Its effect on the slabs is untested.", "warnings": ["Nothing tests how far the two crystals would react in time, or whether this interface could be grown. Other faces, endings or oxygen contents can give very different values."], "caution": "Some of these results are doubtful; see the notes after them.", "substrate": {"formula": "CaHI", "space_group": "P4/nmm", "lattice_lengths_A": [4.012, 4.012, 8.758], "face": "(001)", "cells_in_the_ending": 1, "outer_planes_before_relaxing": "I, Ca at 1.6 Å, H₂ at 2.8 Å", "on_the_relaxed_bare_face": "each element's outermost atom lies at a depth of 0.0 Å for I, 1.6 Å for Ca and 2.8 Å for H", "hse06_gap_eV": 3.91, "r2scan_rvv10_gap_without_spin_orbit_coupling_eV": 3.6, "spin_orbit_coupling_included": true, "bare_ionisation_energy_eV": 6.61, "bare_electron_affinity_eV": 2.7}, "film": {"formula": "MgAl2O4", "space_group": "Fd-3m", "lattice_lengths_A": [8.062, 8.062, 8.062], "face": "(100)", "cells_in_the_ending": 1, "outer_planes_before_relaxing": "AlO₂, Mg at 1.1 Å, Al₂O₄ at 2.1 Å (the cut goes through a plane of Al₂O₄, and leaves it partly filled, with AlO₂)", "on_the_relaxed_bare_face": "each element's outermost atom lies at a depth of 0.0 Å for O, 1.0 Å for Al and 1.2 Å for Mg", "note": "The lattice lengths are the unstrained crystal's, and the bare levels the strained film's.", "hse06_gap_eV": 7.27, "r2scan_rvv10_gap_without_spin_orbit_coupling_eV": 6.22, "spin_orbit_coupling_included": false, "bare_ionisation_energy_eV": 9.01, "bare_electron_affinity_eV": 1.74}, "fit": "1 cell of MgAl₂O₄(100) on 2 of CaHI(001), with [01-1] along [110], in 32.2 Å² and 99 atoms; the film is strained by −0.5% and −0.5% in the plane and +0.6% along its normal", "values": {"valence_offset_eV": null, "conduction_offset_eV": null, "work_of_separation_J_per_m2": null, "shortest_distance_across_A": null, "interface_dipole_eV": null, "alignment": null}, "standard_errors": {}, "definitions": {"valence_offset_eV": "The film's valence edge less the substrate's.", "conduction_offset_eV": "The film's conduction edge less the substrate's.", "work_of_separation_J_per_m2": "The energy to part the interface into two relaxed slabs, with the film still strained.", "shortest_distance_across_A": "The shortest distance between an atom of the substrate and one of the film.", "interface_dipole_eV": "How far joining raises the film's levels against the substrate's, from where a common vacuum level puts them."}, "search": ["CaHI ends, before relaxing and in one cell of its face, in I, Ca at 1.6 Å, H₂ at 2.8 Å", "MgAl₂O₄ ends, before relaxing and in one cell of its face, in AlO₂, Mg at 1.1 Å, Al₂O₄ at 2.1 Å (the cut goes through a plane of Al₂O₄, and leaves it partly filled, with AlO₂)"], "other_endings": [], "bonding": null, "structure": {"cell_A": [[4.012, 4.012, 0.0], [-4.012, 4.012, 0.0], [0.0, 0.0, 57.6]], "symbols": "I Ca H H Ca I I Ca H H Ca I I Ca H H Ca I I Ca H H Ca I I Ca H H Ca I I Ca H H Ca I O Al O Mg O O Al Al O O Mg O O Al Al O O Mg O O Al Al O O Mg O O Al Al O O Mg O O Al Al O O Mg O O Al Al O O Mg O O Al Al O O Mg O O Al Al O O Mg O Al O", "substrate_atoms": 36, "positions_from_the_learned_potential_A": [[-2.0, 4.01, 7.17], [0.0, 2.0, 8.76], [-4.01, 4.01, 9.97], [2.0, 2.01, 9.97], [-2.01, 4.01, 11.18], [0.0, 2.01, 12.75], [-2.01, 4.01, 15.94], [0.0, 2.01, 17.51], [0.0, 0.0, 18.73], [2.01, 2.01, 18.73], [-2.01, 4.01, 19.94], [0.0, 2.01, 21.51], [-2.01, 4.01, 24.7], [-0.01, 2.02, 26.27], [0.01, 8.01, 27.47], [-2.0, 6.01, 27.47], [-2.09, 4.07, 28.83], [-0.08, 2.16, 30.06], [2.01, 4.01, 7.17], [0.0, 6.02, 8.76], [0.0, 4.01, 9.97], [2.0, 6.02, 9.97], [2.01, 4.01, 11.18], [0.0, 6.02, 12.75], [2.01, 4.01, 15.94], [0.0, 6.02, 17.51], [0.0, 4.01, 18.73], [-2.01, 2.01, 18.73], [2.01, 4.01, 19.94], [0.0, 6.02, 21.51], [2.01, 4.01, 24.7], [0.01, 6.0, 26.25], [0.0, 4.02, 27.47], [1.99, 6.02, 27.46], [2.05, 3.99, 28.62], [0.08, 5.87, 30.05], [2.26, 2.56, 50.43], [1.85, 4.01, 49.8], [1.19, 5.57, 49.88], [-0.79, 5.46, 49.25], [-0.16, 2.07, 48.19], [2.25, 4.22, 48.06], [-2.02, 2.22, 48.15], [0.09, 0.3, 47.82], [0.13, 6.43, 47.8], [-2.04, 4.16, 48.07], [1.02, 3.11, 47.01], [-3.75, 4.19, 46.01], [-2.01, 2.36, 46.13], [-1.86, 4.23, 45.97], [0.11, 6.24, 45.96], [0.01, 4.33, 45.87], [-1.8, 6.12, 45.85], [-0.93, 1.26, 44.95], [0.01, 6.13, 44.06], [-1.79, 4.33, 44.06], [2.12, 2.22, 43.94], [0.11, 4.22, 43.94], [0.22, 2.32, 43.83], [2.01, 4.12, 43.83], [-2.89, 3.22, 42.93], [0.22, 4.12, 42.03], [2.02, 2.33, 42.03], [2.12, 4.23, 41.92], [0.11, 2.22, 41.92], [0.01, 0.32, 41.8], [-1.79, 2.11, 41.8], [-0.89, 5.23, 40.9], [0.01, 2.12, 40.01], [2.23, 4.33, 40.0], [-1.89, 2.22, 39.89], [0.11, 0.21, 39.89], [0.22, 6.33, 39.78], [-2.0, 4.12, 39.77], [1.12, 3.22, 38.88], [-3.79, 4.12, 37.98], [-1.99, 2.33, 37.98], [-1.89, 4.23, 37.86], [0.11, 6.23, 37.86], [0.01, 4.33, 37.75], [-1.79, 6.12, 37.75], [-0.93, 1.17, 36.86], [0.01, 6.12, 35.94], [-1.78, 4.32, 35.95], [2.12, 2.22, 35.84], [0.12, 4.24, 35.85], [0.2, 2.34, 35.81], [1.99, 4.1, 35.68], [-2.83, 3.15, 34.81], [0.15, 4.06, 33.81], [1.95, 2.25, 33.95], [2.05, 4.18, 33.64], [0.03, 2.18, 34.02], [0.14, 0.35, 33.69], [-1.73, 2.0, 33.72], [-1.17, 5.05, 32.69], [2.44, 3.78, 31.89], [-3.88, 4.05, 31.92], [-2.27, 4.16, 31.39]], "relaxed_positions_A": [[-2.0, 4.01, 7.17], [0.0, 2.0, 8.76], [-4.01, 4.01, 9.97], [2.0, 2.01, 9.97], [-2.01, 4.01, 11.18], [0.0, 2.01, 12.75], [-2.01, 4.01, 15.94], [0.0, 2.01, 17.51], [0.0, 0.0, 18.73], [2.01, 2.01, 18.73], [-2.01, 4.01, 19.94], [0.0, 2.01, 21.51], [-2.01, 4.01, 24.7], [-0.01, 2.03, 26.28], [0.01, 8.02, 27.5], [-2.0, 6.02, 27.49], [-2.09, 4.07, 28.85], [-0.08, 2.18, 30.08], [2.01, 4.01, 7.17], [0.0, 6.02, 8.76], [0.0, 4.01, 9.97], [2.0, 6.02, 9.97], [2.01, 4.01, 11.18], [0.0, 6.02, 12.75], [2.01, 4.01, 15.94], [0.0, 6.02, 17.51], [0.0, 4.01, 18.73], [-2.01, 2.01, 18.73], [2.01, 4.01, 19.94], [0.0, 6.02, 21.51], [2.01, 4.01, 24.7], [0.01, 6.01, 26.25], [0.0, 4.02, 27.49], [1.99, 6.02, 27.48], [2.05, 3.99, 28.66], [0.08, 5.87, 30.08], [2.27, 2.55, 50.44], [1.85, 4.0, 49.8], [1.19, 5.56, 49.89], [-0.79, 5.45, 49.26], [-0.15, 2.06, 48.19], [2.26, 4.21, 48.06], [-2.02, 2.21, 48.15], [0.1, 0.29, 47.82], [0.13, 6.42, 47.8], [-2.04, 4.15, 48.08], [1.02, 3.1, 47.01], [-3.75, 4.18, 46.02], [-2.01, 2.35, 46.13], [-1.86, 4.21, 45.98], [0.11, 6.23, 45.96], [0.02, 4.32, 45.88], [-1.79, 6.11, 45.85], [-0.93, 1.25, 44.95], [0.01, 6.12, 44.06], [-1.78, 4.32, 44.06], [2.12, 2.21, 43.95], [0.12, 4.21, 43.95], [0.22, 2.31, 43.84], [2.02, 4.11, 43.83], [-2.89, 3.21, 42.94], [0.22, 4.11, 42.04], [2.02, 2.32, 42.04], [2.13, 4.21, 41.92], [0.12, 2.21, 41.92], [0.02, 0.31, 41.81], [-1.78, 2.1, 41.81], [-0.88, 5.22, 40.91], [0.01, 2.11, 40.01], [2.23, 4.32, 40.01], [-1.89, 2.21, 39.9], [0.12, 0.2, 39.9], [0.22, 6.32, 39.78], [-1.99, 4.11, 39.78], [1.12, 3.21, 38.88], [-3.79, 4.11, 37.98], [-1.99, 2.32, 37.98], [-1.89, 4.21, 37.87], [0.12, 6.22, 37.87], [0.02, 4.32, 37.75], [-1.78, 6.11, 37.75], [-0.93, 1.16, 36.86], [0.01, 6.11, 35.94], [-1.78, 4.31, 35.95], [2.13, 2.21, 35.84], [0.12, 4.23, 35.84], [0.21, 2.32, 35.81], [1.99, 4.09, 35.68], [-2.83, 3.14, 34.8], [0.15, 4.06, 33.83], [1.95, 2.25, 33.94], [2.05, 4.17, 33.63], [0.04, 2.17, 34.01], [0.12, 0.33, 33.67], [-1.73, 2.0, 33.73], [-1.18, 5.02, 32.68], [2.42, 3.82, 31.87], [-3.9, 4.06, 31.88], [-2.28, 4.17, 31.38]], "largest_force_eV_per_A": 0.063}, "notes_on_the_results": {"warnings": ["MgAl₂O₄'s bare levels, and so the dipole, are those of its partly filled plane, and may be far from a real surface's. So may the line-up, where the crystals hardly bond.", "Alone, the slab of MgAl₂O₄ has rearranged, moving an atom of O by 2.8 Å. Its bare levels are that slab's, and the work is measured against it.", "The joined cell is the search's own, and wasn't started again from the lower bare film, so it may not be the lowest. A lower one would have a higher work, and could have another line-up and dipole.", "The comparison with measurements had each search's own bare slabs and joined cell, so it doesn't test a work that is found this way."], "why_null": "Values of valence_offset_eV, conduction_offset_eV, work_of_separation_J_per_m2, shortest_distance_across_A, interface_dipole_eV, alignment and bonding that aren't known to be sound are left out."}, "run_times": ["structure search with the learned potential PET-MAD and D3 (99 atoms): 218 s on 16 vCPUs (AMD EPYC).", "r²SCAN+rVV10 potentials and edges of a bulk crystal in our DFT code, 2 runs (6 to 14 atoms): 4 s each on 16 vCPUs (AMD EPYC).", "HSE06 band edges of a bulk crystal in our DFT code, 2 runs (6 to 14 atoms): 10 to 11 s each on 16 vCPUs (AMD EPYC, Intel Xeon).", "r²SCAN+rVV10 relaxation of a slab in our DFT code, 3 runs (36 to 99 atoms): 23 to 210 s each on 16 vCPUs (AMD EPYC).", "r²SCAN+rVV10 single point of a slab in our DFT code, 3 runs (36 to 99 atoms): 25 to 122 s each on 16 vCPUs (AMD EPYC).", "r²SCAN+rVV10 relaxation of the film that starts from the table's slab in our DFT code (63 atoms): 100 s on 16 vCPUs (Intel Xeon).", "r²SCAN+rVV10 single point of the film that starts from the table's slab in our DFT code (63 atoms): 127 s on 16 vCPUs (Intel Xeon).", "HSE06 band edges of CaHI, at listed points and over the zone, in our DFT code (6 atoms): 13 s on 16 vCPUs (AMD EPYC).", "HSE06 band edges of MgAl₂O₄, at listed points and over the zone, in our DFT code (14 atoms): 17 s on 16 vCPUs (AMD EPYC)."]}